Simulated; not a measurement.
{"formula": "Pt2CdGe", "space_group": "Pmmn", "property": "Bader charges", "method": {"name": "r²SCAN, with Bader's analysis of the density", "program": "our DFT code", "known_error": "In our tests on over 100 crystals, our DFT code's and VASP's mean charges of an element differed by 0.01 e in the median, and by about 0.3 e at most, in perchlorates, where our DFT code's match a calculation with all the electrons."}, "notes": ["A Bader charge is not an oxidation state: in a salt it's usually smaller, and in an alloy it also counts how the atoms share the space.", "Our own script averages the atoms' charges, and gives any maximum of the density on a bond between two like atoms of a non-metal or metalloid to those atoms.", "Electrons between the atoms, as in an electride, count as an atom's unless the density has a maximum there.", "The values leave out spin–orbit coupling."], "caution": "The crystal's structure or ground state is in some doubt; see the notes after the results.", "structure": {"origin_choice": 2, "cell": {"a": 3.776, "b": 5.527, "c": 7.037}, "sites": [["Pt", "4e", 0.25, 0.5034, 0.2106], ["Cd", "2a", 0.25, 0.25, 0.5588], ["Ge", "2b", 0.25, 0.75, 0.9075]], "relaxed_in": "r²SCAN", "starting_structure": "a guess, made by putting other elements into another crystal's structure, and relaxing or resizing it with learned potentials"}, "values": {"mean_charges_e": {"Pt": -0.67, "Cd": 0.56, "Ge": 0.79}, "mean_basin_volumes_Å3": {"Pt": 21.1, "Cd": 18.2, "Ge": 13.0}}, "ground_state": {"method": "r²SCAN", "program": "our DFT code", "energy_above_hull_meV_per_atom": 0, "magnetic_order": "none"}, "notes_on_the_results": {"notes": ["The remaining notes are on the crystal's structure and ground state.", "Learned potentials relaxed some other structures of this formula and put them higher, and DFT didn't calculate them, so one may still be lower."]}, "run_times": {"this_property": ["Our DFT code, r²SCAN single point with Bader charges (8 atoms, 600 k-points): 44 s on 4 vCPUs (Intel Xeon)."]}}